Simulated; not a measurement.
{"series": "The wires of Ru (hcp) along [2-1-10]", "what_changes": "the diameter, and with it the cross-section's shape and any surplus element", "about": "These values are gathered from the members' own records, and the series may have further members that aren't given here. A pair of members is compared in the methods that have both. The methods disagree on it if two put it in opposite orders, each by more than any stated margin, and it's otherwise too close to tell if one is within that margin. Signs are counted likewise. A percentage is null where the mean size is within the margin. Agreement between methods doesn't show that they're right.", "quantities": [{"quantity": "the ballistic conductance per area along [2-1-10], in 1/(fΩ m²)", "methods_and_checks": [{"for": ["0.44 nm, of Ru3", "0.62 nm, of Ru6", "1.51 nm, of Ru36"], "about": "Plane-wave DFT in VASP, for perfect, free-standing cuts through the crystal, relaxed in r²SCAN in their shortest repeat, and scaled to each other method's lattice. Sizes are nominal. The ballistic conductance counts the open channels at 300 K, and isn't a resistivity. It hasn't been checked against measurements."}, {"for": ["0.80 nm, of Ru10", "0.94 nm, of Ru14", "1.21 nm, of Ru23"], "about": "Plane-wave DFT in VASP, for perfect, free-standing cuts through the crystal, relaxed in r²SCAN in their shortest repeat, and scaled to each other method's lattice. PBEsol+SOC has spin–orbit coupling. Sizes are nominal. The ballistic conductance counts the open channels at 300 K, and isn't a resistivity. It hasn't been checked against measurements."}], "members": [{"member": "0.44 nm, of Ru3", "note": "It has moments in r²SCAN, unlike the bulk in these runs. r²SCAN tends to overestimate a metal's moments, so they may be too large or spurious.", "r²SCAN": 1.73, "PBEsol": 1.65, "RPBE": 1.73}, {"member": "0.62 nm, of Ru6", "note": "It has moments in r²SCAN, unlike the bulk in these runs. r²SCAN tends to overestimate a metal's moments, so they may be too large or spurious. The methods differ by over half on the largest moment, which is part of their spread.", "r²SCAN": 1.01, "PBEsol": 1.36, "RPBE": 1.26}, {"member": "0.80 nm, of Ru10", "note": "It has moments in r²SCAN, unlike the bulk in these runs. r²SCAN tends to overestimate a metal's moments, so they may be too large or spurious. The methods differ by over half on the largest moment, which is part of their spread.", "r²SCAN": 1.38, "PBEsol": 1.45, "RPBE": 1.41, "PBEsol+SOC": 1.42}, {"member": "0.94 nm, of Ru14", "note": "It has moments in r²SCAN, unlike the bulk in these runs. r²SCAN tends to overestimate a metal's moments, so they may be too large or spurious. The methods differ by over half on the largest moment, which is part of their spread. Its moments gain only 17 meV, on few k-points, and weren't checked on denser ones, which removed some such gains in other wires.", "r²SCAN": 1.56, "PBEsol": 1.81, "RPBE": 1.74, "PBEsol+SOC": 1.7}, {"member": "1.21 nm, of Ru23", "note": "It has moments in r²SCAN, unlike the bulk in these runs. r²SCAN tends to overestimate a metal's moments, so they may be too large or spurious. The methods differ by over half on the largest moment, which is part of their spread. Its moments gain only 12 meV, on few k-points, and weren't checked on denser ones, which removed some such gains in other wires.", "r²SCAN": 1.41, "PBEsol": 1.46, "RPBE": 1.39, "PBEsol+SOC": 1.42}, {"member": "1.51 nm, of Ru36", "note": "It has moments in r²SCAN, unlike the bulk in these runs. r²SCAN tends to overestimate a metal's moments, so they may be too large or spurious. The methods differ by over half on the largest moment, which is part of their spread. Its moments gain only 7 meV, on few k-points, and weren't checked on denser ones, which removed some such gains in other wires.", "r²SCAN": 1.31, "PBEsol": 1.45, "RPBE": 1.37}], "agreement": {"margin": 0.04, "all methods": {"on_each_member's_sign": {"agree": 6, "disagree": 0}, "on_each_pair's_order": {"agree": 11, "disagree": 1, "too_close_to_tell": 3}}, "PBEsol against r²SCAN": {"on_each_member's_sign": {"agree": 6, "disagree": 0}, "on_each_pair's_order": {"agree": 11, "disagree": 1, "too_close_to_tell": 3}, "mean_difference": 0.13, "mean_absolute_difference_as_percent_of_the_mean_size": 11.2, "mean_absolute_difference_in_changes_between_members_as_percent_of_their_mean_size": 64.4}, "RPBE against r²SCAN": {"on_each_member's_sign": {"agree": 6, "disagree": 0}, "on_each_pair's_order": {"agree": 11, "disagree": 0, "too_close_to_tell": 4}, "mean_difference": 0.0833, "mean_absolute_difference_as_percent_of_the_mean_size": 6.4, "mean_absolute_difference_in_changes_between_members_as_percent_of_their_mean_size": 43.8}, "PBEsol+SOC against r²SCAN": {"on_each_member's_sign": {"agree": 3, "disagree": 0}, "on_each_pair's_order": {"agree": 2, "disagree": 0, "too_close_to_tell": 1}, "mean_difference": 0.0633, "mean_absolute_difference_as_percent_of_the_mean_size": 4.4, "mean_absolute_difference_in_changes_between_members_as_percent_of_their_mean_size": 72.2}}}, {"quantity": "the excess energy over the bulk and any surplus element, for the nominal surface, in J/m²", "methods_and_checks": [{"for": ["0.44 nm, of Ru3", "0.62 nm, of Ru6", "1.51 nm, of Ru36"], "about": "Plane-wave DFT in VASP, for perfect, free-standing cuts through the crystal, relaxed in r²SCAN in their shortest repeat, and scaled to each other method's lattice. Sizes are nominal. The ballistic conductance counts the open channels at 300 K, and isn't a resistivity. It hasn't been checked against measurements."}, {"for": ["0.80 nm, of Ru10", "0.94 nm, of Ru14", "1.21 nm, of Ru23"], "about": "Plane-wave DFT in VASP, for perfect, free-standing cuts through the crystal, relaxed in r²SCAN in their shortest repeat, and scaled to each other method's lattice. PBEsol+SOC has spin–orbit coupling. Sizes are nominal. The ballistic conductance counts the open channels at 300 K, and isn't a resistivity. It hasn't been checked against measurements."}], "members": [{"member": "0.44 nm, of Ru3", "note": "It has moments in r²SCAN, unlike the bulk in these runs. r²SCAN tends to overestimate a metal's moments, so they may be too large or spurious.", "r²SCAN": 3.41, "PBEsol": 3.78, "RPBE": 2.95}, {"member": "0.62 nm, of Ru6", "note": "It has moments in r²SCAN, unlike the bulk in these runs. r²SCAN tends to overestimate a metal's moments, so they may be too large or spurious. The methods differ by over half on the largest moment, which is part of their spread.", "r²SCAN": 3.28, "PBEsol": 3.54, "RPBE": 2.78}, {"member": "0.80 nm, of Ru10", "note": "It has moments in r²SCAN, unlike the bulk in these runs. r²SCAN tends to overestimate a metal's moments, so they may be too large or spurious. The methods differ by over half on the largest moment, which is part of their spread.", "r²SCAN": 3.35, "PBEsol": 3.58, "RPBE": 2.84}, {"member": "0.94 nm, of Ru14", "note": "It has moments in r²SCAN, unlike the bulk in these runs. r²SCAN tends to overestimate a metal's moments, so they may be too large or spurious. The methods differ by over half on the largest moment, which is part of their spread. Its moments gain only 17 meV, on few k-points, and weren't checked on denser ones, which removed some such gains in other wires.", "r²SCAN": 3.3, "PBEsol": 3.53, "RPBE": 2.8}, {"member": "1.21 nm, of Ru23", "note": "It has moments in r²SCAN, unlike the bulk in these runs. r²SCAN tends to overestimate a metal's moments, so they may be too large or spurious. The methods differ by over half on the largest moment, which is part of their spread. Its moments gain only 12 meV, on few k-points, and weren't checked on denser ones, which removed some such gains in other wires.", "r²SCAN": 3.26, "PBEsol": 3.48, "RPBE": 2.76}, {"member": "1.51 nm, of Ru36", "note": "It has moments in r²SCAN, unlike the bulk in these runs. r²SCAN tends to overestimate a metal's moments, so they may be too large or spurious. The methods differ by over half on the largest moment, which is part of their spread. Its moments gain only 7 meV, on few k-points, and weren't checked on denser ones, which removed some such gains in other wires.", "r²SCAN": 3.26, "PBEsol": 3.48, "RPBE": 2.77}], "agreement": {"margin": 0.03, "all methods": {"on_each_member's_sign": {"agree": 6, "disagree": 0}, "on_each_pair's_order": {"agree": 10, "disagree": 0, "too_close_to_tell": 5}}, "PBEsol against r²SCAN": {"on_each_member's_sign": {"agree": 6, "disagree": 0}, "on_each_pair's_order": {"agree": 11, "disagree": 0, "too_close_to_tell": 4}, "mean_difference": 0.255, "mean_absolute_difference_as_percent_of_the_mean_size": 7.7, "mean_absolute_difference_in_changes_between_members_as_percent_of_their_mean_size": 83.7}, "RPBE against r²SCAN": {"on_each_member's_sign": {"agree": 6, "disagree": 0}, "on_each_pair's_order": {"agree": 10, "disagree": 0, "too_close_to_tell": 5}, "mean_difference": -0.493, "mean_absolute_difference_as_percent_of_the_mean_size": 14.9, "mean_absolute_difference_in_changes_between_members_as_percent_of_their_mean_size": 26.9}}}]}